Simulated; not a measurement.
{"formula": "HfMn4In", "space_group": "F-43m", "property": "Bader charges", "method": {"name": "r²SCAN, with Bader's analysis of the density", "program": "our DFT code", "known_error": "In our tests on over 100 crystals, our DFT code's and VASP's mean charges of an element differed by 0.01 e in the median, and by about 0.3 e at most, in perchlorates, where our DFT code's match a calculation with all the electrons."}, "notes": ["A Bader charge is not an oxidation state: in a salt it's usually smaller, and in an alloy it also counts how the atoms share the space.", "Our own script averages the atoms' charges, and gives any maximum of the density on a bond between two like atoms of a non-metal or metalloid to those atoms.", "Electrons between the atoms, as in an electride, count as an atom's unless the density has a maximum there.", "The values leave out spin–orbit coupling.", "The remaining notes are on the crystal's structure and ground state.", "r²SCAN can give a metal moments that are too large, or that the real one lacks, and can choose the wrong order.", "r²SCAN's large moments on Mn made several metals' volumes over 5% too large in our tests."], "caution": "The crystal's structure or ground state is in some doubt; see the notes after the results.", "structure": {"cell": {"a": 7.279}, "sites": [["Hf", "4a", 0, 0, 0], ["Mn", "16e", 0.6245, 0.6245, 0.6245], ["In", "4c", 0.25, 0.25, 0.25]], "relaxed_in": "r²SCAN", "starting_structure": "a guess, made by putting other elements into a known structure and scaling its cell"}, "values": {"mean_charges_e": {"Hf": 1.25, "Mn": -0.25, "In": -0.27}, "mean_basin_volumes_Å3": {"Hf": 16.0, "Mn": 15.0, "In": 20.6}}, "ground_state": {"method": "r²SCAN", "program": "our DFT code", "energy_above_hull_meV_per_atom": 29, "magnetic_order": "antiferromagnetic"}, "notes_on_the_results": {"notes": ["The remaining notes are on the crystal's structure and ground state.", "In its magnetic order, a distortion strains the crystal by up to 0.6% and shifts atoms by up to 0.03 Å, which is averaged out in the structure that is given."]}, "run_times": {"this_property": ["Our DFT code, r²SCAN single point with Bader charges (12 atoms, 490 k-points, spin-polarised): 47 s on 16 vCPUs (AMD EPYC)."]}}